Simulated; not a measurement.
{"material": "Fm-3m ScN(100) on Fd-3m Si(111)", "family": "junctions of semiconductors and insulators", "design": {"substrate": "Si", "film": "ScN", "fit": 1}, "method": "One abrupt interface between two stoichiometric slabs in vacuum, at 0 K, with the film strained to the substrate. Indices are on the axes of each space group's standard setting. Each crystal was relaxed beforehand in r²SCAN+rVV10 in VASP. The learned potential PET-MAD ranked its faces and endings, and with D3 chose the arrangement, and but for magnetic metals and some other magnets set the film's thinning and inner displacements and each slab's far face, which DFT holds as they are. r²SCAN+rVV10 in our DFT code (PAW, 480 eV, dipole correction) relaxed up to 6 Å on each side of the interface, and the same atoms of each slab alone, for up to three pairs of endings. The values are those of the pair with the highest work of separation less the cost of its two cuts, which is the potential's less what the bare slabs gain in DFT. A bare slab of diamond, Si, Ge or SiC is then run again, as a single point, from parallel and opposed spins on its atoms that lack a fourth neighbour. If that lowers it by over 0.02 J/m², the joined cell is run from the same start. A cell that spin lowers by over 0.005 J/m², and leaves with a force of over 0.3 eV/Å, is relaxed again with it, and each cell's lowest state counts. That is done for the first pair of endings, and for any other that trails it by less than the first's bare slabs gain plus 0.15 J/m², and their ranking then counts each joined cell's gain too. Band edges are those of the unstrained bulk crystals in HSE06, plus any spin–orbit shift, lined up by the atoms' potentials in each slab's middle, and followed to the interface along any field there.", "check_against_measurements": {"summary": "The valence offsets were compared with published measurements on 103 pairs, whatever face was measured, and the conduction offsets on 40, many of them derived from measured gaps. They were 0.91 and 0.93 eV off (root mean square). Half of the valence offsets were within 0.38 eV, but 19 missed by over 1 eV, and the worst by 3.9 eV. Sorted afterwards, those with a face that is said to be made neutral by a partly filled plane, or with a warning of a field, did no better than predicting no change, and those with a gap of over 6 eV were about 1.2 eV off. The work and the dipole are unchecked. About a fifth of the library was added after this comparison: most of its magnets, ordered alloys and semimetals, every crystal of over 24 atoms, and those with Pr, Nd or a noble gas.", "properties": {"valence offset": {"bar": "missed, with a mean error in a change of 0.92 eV, against a bar of 0.35 and 1.76 for predicting no change", "least_change_taken_as_resolved": "0.95 eV"}, "conduction offset": {"bar": "missed, with a mean error in a change of 0.70 eV, against a bar of 0.35 and 1.42 for predicting no change", "least_change_taken_as_resolved": "0.95 eV"}}}, "known_limit": "Our DFT code often warns that a k-mesh, which is shifted off Γ, lacks the crystal's symmetry. For 107 bulk crystals with that warning, the HSE06 gaps were within 0.1 eV of VASP's. Its effect on the slabs is untested.", "warnings": ["Nothing tests how far the two crystals would react in time, or whether this interface could be grown. Other faces, endings or oxygen contents can give very different values."], "caution": "Some of these results are doubtful; see the notes after them.", "substrate": {"formula": "Si", "space_group": "Fd-3m", "lattice_lengths_A": [5.431, 5.431, 5.431], "face": "(111)", "cells_in_the_ending": 1, "outer_planes_before_relaxing": "Si, Si at 0.8 Å", "hse06_gap_eV": 1.12, "r2scan_rvv10_gap_without_spin_orbit_coupling_eV": 0.72, "spin_orbit_coupling_included": false, "bare_ionisation_energy_eV": 5.17, "bare_electron_affinity_eV": 4.05}, "film": {"formula": "ScN", "space_group": "Fm-3m", "lattice_lengths_A": [4.503, 4.503, 4.503], "face": "(100)", "cells_in_the_ending": 1, "outer_planes_before_relaxing": "ScN, ScN at 2.3 Å", "on_the_relaxed_bare_face": "each element's outermost atom lies at a depth of 0.0 Å for N and 0.0 Å for Sc", "note": "The lattice lengths are the unstrained crystal's, and the bare levels the strained film's.", "hse06_gap_eV": 0.92, "r2scan_rvv10_gap_without_spin_orbit_coupling_eV": 0.32, "spin_orbit_coupling_included": false, "bare_ionisation_energy_eV": 4.46, "bare_electron_affinity_eV": 3.54}, "fit": "6 cells of ScN(100) on 5 of Si(111), with [01-1] along [1-21], in 63.9 Å² and 205 atoms; the film is strained by +4.4% and +0.5% in the plane and −0.9% along its normal", "values": {"valence_offset_eV": null, "conduction_offset_eV": null, "work_of_separation_J_per_m2": 1.84, "shortest_distance_across_A": 1.79, "interface_dipole_eV": null, "alignment": null}, "standard_errors": {}, "definitions": {"valence_offset_eV": "The film's valence edge less the substrate's.", "conduction_offset_eV": "The film's conduction edge less the substrate's.", "work_of_separation_J_per_m2": "The energy to part the interface into two relaxed slabs, with the film still strained.", "shortest_distance_across_A": "The shortest distance between an atom of the substrate and one of the film.", "interface_dipole_eV": "How far joining raises the film's levels against the substrate's, from where a common vacuum level puts them."}, "search": ["the learned potential PET-MAD, with D3's dispersion, relaxed 32 placings, and has a work of separation of 2.22 J/m² for this one", "Si ends, before relaxing and in one cell of its face, in Si, Si at 0.8 Å", "ScN ends, before relaxing and in one cell of its face, in ScN, ScN at 2.3 Å", "the far face of Si, away from the interface, is capped with hydrogen, which the count of atoms includes"], "other_endings": [], "bonding": "shortest distance across 1.79 Å (N–Si, the film's atom first); contacts within 1.17 times their covalent radii and 0.7 Å of both atoms' shortest: N–Si 6.3 per nm² at 1.79–1.82 Å, Sc–Si 11.0 per nm² at 2.72–3.08 Å", "structure": {"cell_A": [[0.0, 6.652, 0.0], [-9.601, -3.326, 0.0], [0.0, 0.0, 60.48]], "symbols": "Si Si Si Si Si Si Si Si Si Si Si Si Si Si Si Si H Si Si Si Si Si Si Si Si Si Si Si Si Si Si Si Si H Si Si Si Si Si Si Si Si Si Si Si Si Si Si Si Si H Si Si Si Si Si Si Si Si Si Si Si Si Si Si Si Si H Si Si Si Si Si Si Si Si Si Si Si Si Si Si Si Si H Sc N Sc N Sc N Sc N Sc N Sc N Sc N Sc N Sc N Sc N Sc N Sc N Sc N Sc N Sc N Sc N Sc N Sc N Sc N Sc N Sc N Sc N Sc N Sc N Sc N Sc N Sc N Sc N Sc N Sc N Sc N Sc N Sc N Sc N Sc N Sc N Sc N Sc N Sc N Sc N Sc N Sc N Sc N Sc N Sc N Sc N Sc N Sc N Sc N Sc N Sc N Sc N Sc N Sc N Sc N Sc N Sc N Sc N Sc N Sc N", "substrate_atoms": 85, "positions_from_the_learned_potential_A": [[-7.67, 0.0, 8.67], [-5.75, 1.11, 9.43], [-5.75, 1.11, 11.78], [-7.67, 2.22, 12.56], [-7.68, 2.22, 14.9], [-7.68, 0.0, 15.69], [-7.68, 0.0, 18.04], [-5.76, 1.11, 18.82], [-5.76, 1.11, 21.18], [-7.68, 2.22, 21.96], [-7.68, 2.22, 24.31], [-7.68, 0.0, 25.09], [-7.69, 0.03, 27.47], [-5.71, 1.09, 28.26], [-5.64, 1.24, 30.6], [-7.69, 2.3, 31.06], [-7.67, 0.01, 7.18], [-3.83, 0.0, 8.67], [-1.91, 1.11, 9.43], [-1.91, 1.11, 11.78], [-3.83, 2.22, 12.56], [-3.84, 2.22, 14.9], [-3.84, 0.0, 15.69], [-3.84, 0.0, 18.04], [-1.92, 1.11, 18.82], [-1.92, 1.11, 21.18], [-3.84, 2.22, 21.96], [-3.84, 2.22, 24.31], [-3.84, 0.0, 25.09], [-3.82, -0.02, 27.44], [-1.88, 1.09, 28.2], [-1.77, 1.18, 30.53], [-3.52, 2.36, 31.42], [-3.83, 0.01, 7.18], [-5.75, 3.33, 8.67], [-3.83, 4.44, 9.43], [-3.83, 4.44, 11.78], [-5.75, -1.11, 12.56], [-5.76, -1.11, 14.9], [-5.76, 3.33, 15.69], [-5.76, 3.33, 18.04], [-3.84, 4.43, 18.82], [-3.84, 4.43, 21.18], [-5.76, -1.11, 21.96], [-5.76, -1.11, 24.31], [-5.76, 3.33, 25.09], [-5.78, 3.29, 27.44], [-3.89, 4.41, 28.2], [-4.01, 4.51, 30.53], [-5.89, -0.97, 31.45], [-5.75, 3.33, 7.18], [-9.59, -3.32, 8.67], [-7.67, -2.21, 9.43], [-7.67, -2.21, 11.78], [-9.59, -1.11, 12.56], [-0.0, 2.22, 14.9], [-9.6, 3.33, 15.69], [-9.6, 3.33, 18.04], [-7.68, -2.22, 18.82], [-7.68, -2.22, 21.18], [0.0, 2.22, 21.96], [0.0, 2.22, 24.31], [-9.6, -3.33, 25.09], [-9.59, 3.29, 27.44], [-7.69, -2.2, 28.16], [-7.69, -2.1, 30.48], [-9.49, -0.98, 31.45], [-9.59, -3.32, 7.18], [-1.91, 3.33, 8.67], [-9.59, 1.11, 9.43], [-9.59, 1.11, 11.78], [-1.91, 5.55, 12.56], [-1.92, 5.54, 14.9], [-1.92, 3.33, 15.69], [-1.92, 3.33, 18.04], [-0.0, 4.43, 18.82], [-0.0, 4.43, 21.18], [-1.92, 5.54, 21.96], [-1.92, 5.54, 24.31], [-1.92, 3.33, 25.09], [-1.95, 3.31, 27.44], [-0.07, 4.41, 28.26], [-0.13, 4.56, 30.6], [-2.25, 5.69, 31.43], [-1.91, 3.33, 7.18], [-9.29, 2.42, 53.27], [-7.69, 0.76, 53.3], [-7.69, 0.76, 51.13], [-9.29, 2.42, 51.15], [-9.29, 2.43, 48.93], [-7.69, 0.76, 48.93], [-7.69, 0.76, 46.7], [-9.29, 2.43, 46.7], [-9.29, 2.43, 44.46], [-7.69, 0.76, 44.46], [-7.69, 0.76, 42.23], [-9.29, 2.43, 42.23], [-9.29, 2.43, 40.0], [-7.69, 0.76, 40.0], [-7.69, 0.76, 37.83], [-9.29, 2.43, 37.81], [-9.28, 2.43, 35.66], [-7.69, 0.74, 35.55], [-7.69, 0.9, 33.41], [-9.34, 2.45, 33.55], [-9.29, -0.9, 53.27], [-7.69, -2.56, 53.3], [-7.69, -2.56, 51.13], [-9.29, -0.9, 51.15], [-9.29, -0.9, 48.93], [-7.69, -2.56, 48.93], [-7.69, -2.56, 46.7], [-9.29, -0.9, 46.7], [-9.29, -0.9, 44.46], [-7.69, -2.56, 44.46], [-7.69, -2.56, 42.23], [-9.29, -0.9, 42.23], [-9.29, -0.9, 40.0], [-7.69, -2.56, 40.0], [-7.69, -2.56, 37.83], [-9.29, -0.9, 37.77], [-9.27, -0.91, 35.63], [-7.69, -2.54, 35.56], [-7.69, 3.95, 33.38], [-9.32, -0.91, 33.24], [-2.89, -0.9, 53.27], [-1.29, 4.09, 53.3], [-1.29, 4.09, 51.13], [-2.89, -0.9, 51.15], [-2.89, -0.9, 48.93], [-1.29, 4.09, 48.93], [-1.29, 4.09, 46.7], [-2.89, -0.9, 46.7], [-2.89, -0.9, 44.46], [-1.29, 4.09, 44.46], [-1.29, 4.09, 42.23], [-2.89, -0.9, 42.23], [-2.89, -0.9, 40.0], [-1.29, 4.09, 40.0], [-1.28, 4.09, 37.83], [-2.89, -0.9, 37.77], [-2.9, -0.9, 35.64], [-1.31, 4.06, 35.56], [-1.2, 4.15, 33.47], [-2.75, -0.92, 33.18], [-2.89, 2.42, 53.27], [-1.29, 0.76, 53.3], [-1.29, 0.76, 51.13], [-2.89, 2.42, 51.15], [-2.89, 2.43, 48.93], [-1.29, 0.76, 48.93], [-1.29, 0.76, 46.7], [-2.89, 2.43, 46.7], [-2.89, 2.43, 44.46], [-1.29, 0.76, 44.46], [-1.29, 0.76, 42.23], [-2.89, 2.43, 42.23], [-2.89, 2.43, 40.0], [-1.29, 0.76, 40.0], [-1.29, 0.76, 37.83], [-2.89, 2.43, 37.77], [-2.88, 2.42, 35.64], [-1.32, 0.8, 35.56], [-1.23, 0.71, 33.47], [-3.02, 2.41, 33.18], [-6.09, -0.9, 53.27], [-4.49, 4.09, 53.3], [-4.49, 4.09, 51.13], [-6.09, -0.9, 51.15], [-6.09, -0.9, 48.93], [-4.49, 4.09, 48.93], [-4.49, 4.09, 46.7], [-6.09, -0.9, 46.7], [-6.09, -0.9, 44.46], [-4.49, 4.09, 44.46], [-4.49, 4.09, 42.23], [-6.09, -0.9, 42.23], [-6.09, -0.9, 40.0], [-4.49, 4.09, 40.0], [-4.49, 4.09, 37.83], [-6.09, -0.9, 37.77], [-6.11, -0.91, 35.63], [-4.46, 4.12, 35.56], [-4.54, 4.03, 33.47], [-6.06, -0.91, 33.24], [-6.09, 2.42, 53.27], [-4.49, 0.76, 53.3], [-4.49, 0.76, 51.13], [-6.09, 2.42, 51.15], [-6.09, 2.43, 48.93], [-4.49, 0.76, 48.93], [-4.49, 0.76, 46.7], [-6.09, 2.43, 46.7], [-6.09, 2.43, 44.46], [-4.49, 0.76, 44.46], [-4.49, 0.76, 42.23], [-6.09, 2.43, 42.23], [-6.09, 2.43, 40.0], [-4.49, 0.76, 40.0], [-4.49, 0.76, 37.83], [-6.08, 2.43, 37.81], [-6.1, 2.43, 35.66], [-4.47, 0.73, 35.56], [-4.58, 0.83, 33.47], [-6.04, 2.45, 33.55]], "relaxed_positions_A": [[-7.67, 0.0, 8.67], [-5.75, 1.11, 9.43], [-5.75, 1.11, 11.78], [-7.67, 2.22, 12.56], [-7.68, 2.22, 14.9], [-7.68, 0.0, 15.69], [-7.68, 0.0, 18.04], [-5.76, 1.11, 18.82], [-5.76, 1.11, 21.18], [-7.68, 2.22, 21.96], [-7.68, 2.22, 24.31], [-7.68, 0.0, 25.09], [-7.68, 0.06, 27.47], [-5.71, 1.11, 28.28], [-5.63, 1.26, 30.63], [-7.69, 2.3, 31.08], [-7.67, 0.01, 7.18], [-3.83, 0.0, 8.67], [-1.91, 1.11, 9.43], [-1.91, 1.11, 11.78], [-3.83, 2.22, 12.56], [-3.84, 2.22, 14.9], [-3.84, 0.0, 15.69], [-3.84, 0.0, 18.04], [-1.92, 1.11, 18.82], [-1.92, 1.11, 21.18], [-3.84, 2.22, 21.96], [-3.84, 2.22, 24.31], [-3.84, 0.0, 25.09], [-3.83, -0.0, 27.45], [-1.88, 1.1, 28.19], [-1.75, 1.18, 30.53], [-3.5, 2.38, 31.41], [-3.83, 0.01, 7.18], [-5.75, 3.33, 8.67], [-3.83, 4.44, 9.43], [-3.83, 4.44, 11.78], [-5.75, -1.11, 12.56], [-5.76, -1.11, 14.9], [-5.76, 3.33, 15.69], [-5.76, 3.33, 18.04], [-3.84, 4.43, 18.82], [-3.84, 4.43, 21.18], [-5.76, -1.11, 21.96], [-5.76, -1.11, 24.31], [-5.76, 3.33, 25.09], [-5.78, 3.31, 27.44], [-3.89, 4.43, 28.19], [-4.02, 4.51, 30.53], [-5.9, -0.96, 31.45], [-5.75, 3.33, 7.18], [-9.59, -3.32, 8.67], [-7.67, -2.21, 9.43], [-7.67, -2.21, 11.78], [-9.59, -1.11, 12.56], [0.0, 2.22, 14.9], [-9.6, 3.33, 15.69], [-9.6, 3.33, 18.04], [-7.68, -2.22, 18.82], [-7.68, -2.22, 21.18], [0.0, 2.22, 21.96], [0.0, 2.22, 24.31], [-9.6, -3.33, 25.09], [-9.58, 3.31, 27.44], [-7.68, -2.16, 28.15], [-7.69, -2.11, 30.47], [-9.47, -0.96, 31.45], [-9.59, -3.32, 7.18], [-1.91, 3.33, 8.67], [-9.59, 1.11, 9.43], [-9.59, 1.11, 11.78], [-1.91, 5.55, 12.56], [-1.92, 5.54, 14.9], [-1.92, 3.33, 15.69], [-1.92, 3.33, 18.04], [0.0, 4.43, 18.82], [0.0, 4.43, 21.18], [-1.92, 5.54, 21.96], [-1.92, 5.54, 24.31], [-1.92, 3.33, 25.09], [-1.94, 3.32, 27.45], [-0.06, 4.44, 28.28], [-0.15, 4.58, 30.63], [-2.27, 5.7, 31.41], [-1.91, 3.33, 7.18], [-9.29, 2.41, 53.3], [-7.69, 0.75, 53.33], [-7.68, 0.75, 51.16], [-9.29, 2.41, 51.17], [-9.29, 2.41, 48.96], [-7.69, 0.75, 48.96], [-7.69, 0.75, 46.72], [-9.29, 2.41, 46.72], [-9.29, 2.41, 44.49], [-7.69, 0.75, 44.49], [-7.69, 0.75, 42.26], [-9.29, 2.41, 42.26], [-9.29, 2.41, 40.03], [-7.69, 0.75, 40.03], [-7.69, 0.75, 37.84], [-9.29, 2.41, 37.82], [-9.26, 2.41, 35.66], [-7.69, 0.73, 35.56], [-7.69, 0.89, 33.41], [-9.36, 2.43, 33.55], [-9.29, -0.91, 53.3], [-7.69, -2.58, 53.33], [-7.68, -2.58, 51.16], [-9.29, -0.91, 51.17], [-9.29, -0.91, 48.96], [-7.69, -2.58, 48.96], [-7.69, -2.58, 46.72], [-9.29, -0.91, 46.72], [-9.29, -0.91, 44.49], [-7.69, -2.58, 44.49], [-7.69, -2.58, 42.26], [-9.29, -0.91, 42.26], [-9.29, -0.91, 40.03], [-7.69, -2.58, 40.03], [-7.69, -2.58, 37.84], [-9.29, -0.91, 37.78], [-9.27, -0.92, 35.64], [-7.69, -2.56, 35.57], [-7.69, 3.94, 33.4], [-9.33, -0.93, 33.24], [-2.89, -0.91, 53.3], [-1.29, 4.07, 53.33], [-1.28, 4.08, 51.16], [-2.89, -0.91, 51.17], [-2.89, -0.91, 48.96], [-1.29, 4.08, 48.96], [-1.29, 4.08, 46.72], [-2.89, -0.91, 46.72], [-2.89, -0.91, 44.49], [-1.29, 4.08, 44.49], [-1.29, 4.08, 42.26], [-2.89, -0.91, 42.26], [-2.89, -0.91, 40.03], [-1.29, 4.08, 40.03], [-1.28, 4.08, 37.84], [-2.88, -0.91, 37.78], [-2.89, -0.91, 35.66], [-1.31, 4.05, 35.56], [-1.21, 4.13, 33.49], [-2.75, -0.92, 33.17], [-2.89, 2.41, 53.3], [-1.29, 0.75, 53.33], [-1.28, 0.75, 51.16], [-2.89, 2.41, 51.17], [-2.89, 2.41, 48.96], [-1.29, 0.75, 48.96], [-1.29, 0.75, 46.72], [-2.89, 2.41, 46.72], [-2.89, 2.41, 44.49], [-1.29, 0.75, 44.49], [-1.29, 0.75, 42.26], [-2.89, 2.41, 42.26], [-2.89, 2.41, 40.03], [-1.29, 0.75, 40.03], [-1.28, 0.75, 37.84], [-2.89, 2.41, 37.78], [-2.88, 2.41, 35.66], [-1.31, 0.78, 35.57], [-1.23, 0.69, 33.49], [-3.02, 2.41, 33.17], [-6.09, -0.91, 53.3], [-4.49, 4.07, 53.33], [-4.48, 4.08, 51.16], [-6.09, -0.91, 51.17], [-6.09, -0.91, 48.96], [-4.49, 4.08, 48.96], [-4.49, 4.08, 46.72], [-6.09, -0.91, 46.72], [-6.09, -0.91, 44.49], [-4.49, 4.08, 44.49], [-4.49, 4.08, 42.26], [-6.09, -0.91, 42.26], [-6.09, -0.91, 40.03], [-4.49, 4.08, 40.03], [-4.49, 4.07, 37.84], [-6.08, -0.91, 37.78], [-6.11, -0.92, 35.64], [-4.46, 4.1, 35.57], [-4.55, 4.01, 33.49], [-6.05, -0.93, 33.24], [-6.09, 2.41, 53.3], [-4.49, 0.75, 53.33], [-4.48, 0.75, 51.16], [-6.09, 2.41, 51.17], [-6.09, 2.41, 48.96], [-4.49, 0.75, 48.96], [-4.49, 0.75, 46.72], [-6.09, 2.41, 46.72], [-6.09, 2.41, 44.49], [-4.49, 0.75, 44.49], [-4.49, 0.75, 42.26], [-6.09, 2.41, 42.26], [-6.09, 2.41, 40.03], [-4.49, 0.75, 40.03], [-4.49, 0.75, 37.84], [-6.08, 2.41, 37.82], [-6.11, 2.42, 35.66], [-4.46, 0.72, 35.56], [-4.56, 0.81, 33.49], [-6.02, 2.43, 33.55]], "largest_force_eV_per_A": 0.008}, "spins_of_the_dangling_bonds": ["from a start with opposed spins, and in our DFT code's spheres, the 5 atoms with dangling bonds on Si's joining face keep 0.23 to 0.24 µB, of both signs, when it's bare, and next to none in the joined cell", "spin on the dangling bonds of its joining face lowers Si's bare slab by 0.21 J/m², once it's relaxed again", "starting the dangling bonds with spin lowers the joined cell by next to nothing"], "notes_on_the_results": {"warnings": ["Alone, the slab of Si isn't fully reconstructed, and only its spins keep states out of the depths of its gap. Its bare levels, the dipole and the work may therefore be far from a real surface's, and so may the line-up where the crystals hardly bond.", "The slab of ScN carries a field. The values are less sure for that.", "The joined cell has next to no gap in r²SCAN, so the offsets depend on how the states there are filled.", "The dangling bonds' spins were started only in the collinear ways that the method names, on structures that were found without them. r²SCAN often favours magnetism too much, and the real face may have none."], "why_null": "Values of valence_offset_eV, conduction_offset_eV, interface_dipole_eV and alignment that aren't known to be sound are left out."}, "run_times": ["structure search with the learned potential PET-MAD and D3 (205 atoms): 306 s on 16 vCPUs (AMD EPYC).", "r²SCAN+rVV10 potentials and edges of a bulk crystal in our DFT code, 2 runs (2 atoms): 3 to 5 s each on 16 vCPUs (AMD EPYC, Intel Xeon).", "HSE06 band edges of a bulk crystal in our DFT code, 2 runs (2 atoms): 4 to 6 s each on 16 vCPUs (AMD EPYC, Intel Xeon).", "r²SCAN+rVV10 relaxation of a slab in our DFT code, 3 runs (85 to 205 atoms): 62 to 568 s each on 16 vCPUs (AMD EPYC).", "r²SCAN+rVV10 single point of a slab in our DFT code, 3 runs (85 to 205 atoms): 20 to 314 s each on 16 vCPUs (AMD EPYC, Intel Xeon).", "r²SCAN+rVV10 single point of a slab, from further starts of its spins, in our DFT code, 4 runs (85 to 205 atoms): 54 to 1,067 s each on 16 vCPUs (Intel Xeon).", "r²SCAN+rVV10 relaxation of a slab, from further starts of its spins, in our DFT code (85 atoms): 347 s on 16 vCPUs (Intel Xeon).", "HSE06 band edges of Si, at listed points and over the zone, in our DFT code (2 atoms): 7 s on 16 vCPUs (AMD EPYC).", "HSE06 band edges of ScN, at listed points and over the zone, in our DFT code (2 atoms): 10 s on 16 vCPUs (AMD EPYC)."]}